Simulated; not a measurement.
{"material": "Pm-3m YZn(111) on P-3c1 Mg₄Ta₂O₉(0001)", "family": "metals on semiconductors and insulators", "design": {"substrate": "Mg4Ta2O9", "film": "YZn", "fit": 1}, "method": "One abrupt interface between two stoichiometric slabs in vacuum, at 0 K, with the film strained to the substrate. Indices are on the axes of each space group's standard setting. Each crystal was relaxed beforehand in r²SCAN+rVV10 in VASP. The learned potential PET-MAD ranked its faces and endings, and with D3 chose the arrangement, and but for magnetic metals and some other magnets set the film's thinning and inner displacements and each slab's far face, which DFT holds as they are. r²SCAN+rVV10 in our DFT code (PAW, 480 eV, dipole correction) relaxed up to 6 Å on each side of the interface, and the same atoms of each slab alone, for up to three pairs of endings. The values are those of the pair with the highest work of separation less the cost of its two cuts, which is the potential's less what the bare slabs gain in DFT. Band edges are those of the unstrained bulk crystals in HSE06, plus any spin–orbit shift from r²SCAN in VASP, lined up by the atoms' potentials in each slab's middle, and followed to the interface along any field there.", "check_against_measurements": {"summary": "The barriers were compared with published measurements on 249 pairs, whatever face was measured and with a pair's two barriers related by its measured gap, and were 0.45 eV off for electrons and 0.53 for holes (root mean square), with the largest misses on wide gaps. Their differences between two substrates under one metal beat predicting none, though for electrons only narrowly without the gaps of over 5 eV, but those between two metals on one substrate didn't: they were 0.44 eV off against 0.38, though 70% of those measured at 0.2 eV or more had the right sign. The works were compared with those of 62 pairs, mostly from liquid drops on ceramics or glass and then raised by 28% (the median by which the solid metals' calculated surface energies exceed their liquids' measured surface tensions), and were 0.76 J/m² too high on average, most of all on nitrides, SiC and diamond, and their differences were worse than predicting none (1.04 against 0.54 J/m²). The dipole is unchecked. Where two metals' barriers were calculated to differ by 0.65 eV or more, the measured difference was typically a third of that, so a ranking of metals is the calculation's, and may not hold in real contacts. The 25 electron barriers that were calculated at 0.6 eV or less, with 1.5 eV or more for holes, were 0.5 eV too low on average. About a fifth of the library was added after this comparison: most of its magnets, ordered alloys and semimetals, every crystal of over 24 atoms, and those with Pr, Nd or a noble gas. Eleven electron barriers with those metals, seven of them Cr's, were then 0.77 eV off, or 0.43 without Cr on BN, which was 2.2 eV too low. Three more were stopped unfinished.", "properties": {"electron barrier": {"bar": "missed, with an error in a change of substrate of 0.63 eV, against a bar of 0.40 and 1.31 for predicting no change", "least_change_taken_as_resolved": "0.65 eV"}, "hole barrier": {"bar": "missed, with an error in a change of substrate of 0.80 eV, against a bar of 0.40 and 1.71 for predicting no change", "least_change_taken_as_resolved": "0.8 eV"}}, "failed": {"a barrier's change between two metals on one substrate": "an error of 0.44 eV, against a bar of 0.40 and 0.38 for predicting no change", "work of separation": "an error in a change of 1.04 J/m², against a bar of 0.45 and 0.54 for predicting no change"}}, "known_limit": "Against measurements of liquid metals on crystals with a gap, this method's works of separation did worse than predicting no change. They are those of ideal, clean faces, and can be many times the measured ones, above all on diamond, SiC and nitrides.", "warnings": ["Only those faces of Mg₄Ta₂O₉ that have small cells were tried, so it may have one of lower energy.", "Nothing tests how far the two crystals would react in time, or whether this interface could be grown. Other faces, endings or oxygen contents can give very different values."], "substrate": {"formula": "Mg4Ta2O9", "space_group": "P-3c1", "lattice_lengths_A": [5.135, 5.135, 13.96], "face": "(0001)", "cells_in_the_ending": 1, "outer_planes_before_relaxing": "Mg, O₃ at 1.0 Å, Ta at 1.8 Å, Mg at 2.4 Å", "on_the_relaxed_bare_face": "each element's outermost atom lies at a depth of 0.0 Å for Mg, 0.3 Å for O and 1.2 Å for Ta", "hse06_gap_eV": 5.89, "r2scan_rvv10_gap_without_spin_orbit_coupling_eV": 4.82, "spin_orbit_coupling_included": true, "bare_ionisation_energy_eV": 6.44, "bare_electron_affinity_eV": 0.55}, "film": {"formula": "YZn", "space_group": "Pm-3m", "lattice_lengths_A": [3.553, 3.553, 3.553], "face": "(111)", "cells_in_the_ending": 1, "outer_planes_before_relaxing": "Y, Zn at 1.0 Å, Y at 2.1 Å", "on_the_relaxed_bare_face": "each element's outermost atom lies at a depth of 0.0 Å for Y and 0.8 Å for Zn", "note": "The lattice lengths are the unstrained crystal's, and the bare levels the strained film's.", "bare_work_function_eV": 2.67}, "fit": "1 cell of YZn(111) on 1 of Mg₄Ta₂O₉(0001), with [1-10] along [11-20], in 22.8 Å² and 57 atoms; the film is strained by +2.2% and +2.2% in the plane and −1.2% along its normal", "values": {"electron_barrier_eV": 0.75, "hole_barrier_eV": 5.13, "work_of_separation_J_per_m2": 2.17, "shortest_distance_across_A": 2.47, "interface_dipole_eV": 1.36}, "standard_errors": {}, "definitions": {"electron_barrier_eV": "The substrate's conduction edge less the Fermi level.", "hole_barrier_eV": "The Fermi level less the substrate's valence edge.", "work_of_separation_J_per_m2": "The energy to part the interface into two relaxed slabs, with the film still strained.", "shortest_distance_across_A": "The shortest distance between an atom of the substrate and one of the film.", "interface_dipole_eV": "How far joining raises the film's levels against the substrate's, from where a common vacuum level puts them."}, "search": ["the learned potential PET-MAD, with D3's dispersion, relaxed 32 placings of 2 pairs of endings, and has a work of separation of 2.18 J/m² for this one", "Mg₄Ta₂O₉ ends, before relaxing and in one cell of its face, in Mg, O₃ at 1.0 Å, Ta at 1.8 Å, Mg at 2.4 Å", "YZn ends, before relaxing and in one cell of its face, in Y, Zn at 1.0 Å, Y at 2.1 Å"], "other_endings": ["in the same DFT with YZn ending in Zn, Y at 1.0 Å, Zn at 2.1 Å, which ranks 0.69 J/m² behind: electron barrier 0.56 eV, hole barrier 5.32 eV, dipole +2.56 eV and work of separation 1.48 J/m², with a bare work function of 3.68 eV for YZn and Y–O nearest across (its joined cell's furthest atom, of Zn, moved 0.57 Å)"], "bonding": "shortest distance across 2.47 Å (Y–O, the film's atom first); contacts within 1.17 times their covalent radii and 0.7 Å of both atoms' shortest: Y–O 13.1 per nm² at 2.47 Å, Y–Mg 17.5 per nm² at 3.15–3.30 Å", "structure": {"cell_A": [[5.135, 0.0, 0.0], [-2.568, 4.447, 0.0], [0.0, 0.0, 46.08]], "symbols": "Mg O O O Ta Mg O O O Mg Ta O O O Mg Mg O O O Ta Mg O O O Mg Ta O O O Mg Mg O O O Ta Mg O O O Mg Ta O O O Mg Zn Y Zn Y Zn Y Zn Y Zn Y Zn Y", "substrate_atoms": 45, "positions_from_the_learned_potential_A": [[-0.0, 2.96, 7.12], [4.19, 1.39, 7.51], [1.68, 0.12, 7.51], [1.84, 2.93, 7.51], [2.57, 4.44, 8.34], [2.57, 1.48, 8.87], [3.32, 3.15, 9.83], [0.75, 1.3, 9.83], [1.07, 4.44, 9.83], [-0.0, 2.96, 10.69], [-2.57, 4.45, 11.32], [1.6, 3.02, 12.14], [-0.85, 4.32, 12.14], [-0.75, 1.55, 12.14], [2.57, 1.48, 13.09], [0.0, 2.96, 13.54], [0.97, 1.42, 14.5], [3.42, 0.13, 14.5], [3.32, 2.9, 14.5], [0.0, 0.0, 15.31], [2.57, 1.48, 15.98], [-0.74, 1.29, 16.81], [1.82, 3.16, 16.81], [1.49, 0.0, 16.81], [0.0, 2.96, 17.64], [0.0, 0.0, 18.31], [-1.6, 3.02, 19.12], [0.85, 4.32, 19.12], [0.75, 1.55, 19.12], [2.57, 1.48, 20.07], [0.0, 2.96, 20.52], [4.17, 1.42, 21.48], [1.72, 0.13, 21.48], [1.82, 2.9, 21.48], [2.57, 4.45, 22.26], [2.57, 1.48, 22.94], [3.3, 3.16, 23.8], [0.75, 1.28, 23.8], [3.65, 0.01, 23.8], [0.0, 2.97, 24.63], [0.0, 0.0, 25.27], [1.58, 3.06, 26.11], [-0.87, 4.29, 26.11], [-0.71, 1.56, 26.11], [2.57, 1.49, 26.89], [2.58, 1.48, 38.96], [-2.56, 4.44, 38.27], [0.01, 2.96, 37.41], [2.58, 1.48, 36.22], [-2.56, 4.45, 35.25], [0.01, 2.96, 34.24], [2.58, 1.48, 33.21], [-2.56, 4.44, 32.26], [0.01, 2.96, 31.13], [2.58, 1.48, 30.2], [0.01, 0.01, 29.27], [0.0, 2.97, 27.97]], "relaxed_positions_A": [[-0.0, 2.96, 7.12], [4.19, 1.39, 7.51], [1.68, 0.12, 7.51], [1.84, 2.93, 7.51], [2.57, 4.44, 8.34], [2.57, 1.48, 8.87], [3.32, 3.15, 9.83], [0.75, 1.3, 9.83], [1.07, 4.44, 9.83], [-0.0, 2.96, 10.69], [-2.57, 4.45, 11.32], [1.6, 3.02, 12.14], [-0.85, 4.32, 12.14], [-0.75, 1.55, 12.14], [2.57, 1.48, 13.09], [0.0, 2.96, 13.54], [0.97, 1.42, 14.5], [3.42, 0.13, 14.5], [3.32, 2.9, 14.5], [0.0, 0.0, 15.31], [2.57, 1.48, 15.98], [-0.74, 1.29, 16.81], [1.82, 3.16, 16.81], [1.49, 0.0, 16.81], [0.0, 2.96, 17.64], [0.0, 0.0, 18.31], [-1.6, 3.02, 19.12], [0.85, 4.32, 19.12], [0.75, 1.55, 19.12], [2.57, 1.48, 20.07], [0.0, 2.96, 20.52], [4.17, 1.42, 21.48], [1.72, 0.13, 21.48], [1.82, 2.9, 21.48], [2.57, 4.45, 22.29], [2.57, 1.48, 22.95], [3.31, 3.16, 23.79], [0.75, 1.28, 23.79], [3.65, 0.01, 23.79], [0.0, 2.96, 24.64], [0.0, -0.0, 25.29], [1.58, 3.03, 26.09], [-0.85, 4.29, 26.09], [-0.72, 1.56, 26.09], [2.57, 1.48, 26.91], [2.56, 1.5, 38.97], [-2.58, 4.46, 38.28], [-0.01, 2.98, 37.42], [2.56, 1.49, 36.23], [-2.58, 4.46, 35.26], [-0.01, 2.98, 34.26], [2.57, 1.49, 33.24], [-2.57, 4.46, 32.27], [0.01, 2.96, 31.18], [2.57, 1.48, 30.22], [-0.0, 0.0, 29.19], [0.0, 2.96, 27.99]], "largest_force_eV_per_A": 0.029}, "run_times": ["structure search with the learned potential PET-MAD and D3 (57 atoms): 142 s on 16 vCPUs (AMD EPYC).", "r²SCAN+rVV10 potentials and edges of a bulk crystal in our DFT code (30 atoms): 8 s on 16 vCPUs (AMD EPYC).", "HSE06 band edges of a bulk crystal in our DFT code (30 atoms): 26 s on 60 vCPUs (AMD EPYC).", "r²SCAN+rVV10 relaxation of a slab in our DFT code, 2 runs (57 atoms): 319 to 342 s each on 16 vCPUs (Intel Xeon).", "r²SCAN+rVV10 single point of a slab in our DFT code, 5 runs (12 to 57 atoms): 21 to 236 s each on 16 vCPUs (AMD EPYC, Intel Xeon).", "r²SCAN+rVV10 relaxation of a slab in our DFT code, 3 runs (12 to 45 atoms): 21 to 61 s each on 16 vCPUs (AMD EPYC, Intel Xeon)."]}